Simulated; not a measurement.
{"series": "The ideal strength of zinc-blende crystals in tension along [1 0 0]", "what_changes": "the crystal", "about": "These values are gathered from the members' own records, and the series may have further members that aren't given here. A pair of members is compared in the methods that have both. The methods disagree on it if two put it in opposite orders, each by more than any stated margin, and it's otherwise too close to tell if one is within that margin. Signs are counted likewise. A percentage is null where the mean size is within the margin. Agreement between methods doesn't show that they're right.", "quantities": [{"quantity": "the peak stress, in GPa", "methods_and_checks": ["The ideal strength is the first peak of the true stress against the engineering strain, along a path that keeps the cell's periodicity and the symmetry that the load leaves. It is an upper bound for a crystal with no defects, and real ones usually fail far below it. Each functional followed its own path in VASP 6.6.1 (a patched build), but any value of HSE06's is an estimate from a single point. On the cases calculated so far, the main method missed its check against published measurements, most of them taken from abstracts or at second hand: the limit in tension should be at least the strength of the best whiskers, nanowires and sheets, and was 2.4 times that at the median of 31 axes. But it was over 10% below in 5, mostly fcc metals along [1 1 0], whose measurements are themselves doubtful. Over all, the order was right in 84% of the pairs whose measurements differ by over 30%."], "members": [{"member": "zinc-blende BeSe", "note": "In r²SCAN the path becomes unstable at about 28.3% strain and 28.8 GPa, which is 78% of its highest stress, by a soft phonon at q = (0, 1, 0). Beyond that the crystal would leave this path. It may fail there, or turn into a less symmetric form that carries more, which wasn't followed.", "r2SCAN": 36.7, "PBEsol": 35.3, "RPBE": 32.1, "HSE06": 37.4}, {"member": "zinc-blende BeTe", "note": "In r²SCAN the path becomes unstable at about 27.9% strain and 20.7 GPa, which is 81% of its highest stress, by a soft phonon at q = (0, 1, 0). Beyond that the crystal would leave this path. It may fail there, or turn into a less symmetric form that carries more, which wasn't followed.", "r2SCAN": 25.5, "PBEsol": 24.7, "RPBE": 22.4, "HSE06": 26.8}, {"member": "zinc-blende BN", "note": "In r²SCAN the path becomes unstable at very roughly 25.2% strain and 155.7 GPa, which is 82% of its highest stress, by a long elastic wave that runs along about (1, 0, 0) in x, y and z and moves the atoms along (0, 1, 0). The tests place it only between 155.1 and 164.0 GPa. Beyond that the crystal would leave this path. It may fail there, or turn into a less symmetric form that carries more, which wasn't followed.", "r2SCAN": 189.8, "PBEsol": 188.1, "RPBE": 172.3, "HSE06": 200.0}, {"member": "zinc-blende BP", "note": "In r²SCAN the path becomes unstable at about 29.5% strain and 70.4 GPa, which is 97% of its highest stress, by a long elastic wave that runs along about (1, 0, 0) in x, y and z and moves the atoms along (0, 0, 1). Beyond that the crystal would leave this path. It may fail there, or turn into a less symmetric form that carries more, which wasn't followed.", "r2SCAN": 72.5, "PBEsol": 70.0, "RPBE": 65.4, "HSE06": 80.3}, {"member": "zinc-blende BAs", "r2SCAN": 52.5, "PBEsol": 50.8, "RPBE": 45.5, "HSE06": 56.2}, {"member": "zinc-blende AlN", "note": "In r²SCAN the path becomes unstable at about 21.0% strain and 59.6 GPa, which is 61% of its highest stress, by a long elastic wave that runs along about (0.7, -0.7, 0) in x, y and z and moves the atoms along (0.7, 0.7, 0). Beyond that the crystal would leave this path. It may fail there, or turn into a less symmetric form that carries more, which wasn't followed.", "r2SCAN": 98.5, "PBEsol": 90.6, "RPBE": 83.0, "HSE06": 100.3}, {"member": "zinc-blende AlP", "note": "In r²SCAN the path becomes unstable at about 30.9% strain and 33.2 GPa, which is 96% of its highest stress, by a soft phonon at q = (0, 1, 0). Beyond that the crystal would leave this path. It may fail there, or turn into a less symmetric form that carries more, which wasn't followed. HSE06's estimate is rough, since on its coarser k-mesh the same estimate of r²SCAN's own stress is 7% off.", "r2SCAN": 34.6, "PBEsol": 29.9, "RPBE": 29.1, "HSE06": 34.5}, {"member": "zinc-blende AlAs", "r2SCAN": 26.3, "PBEsol": 22.3, "RPBE": 21.1, "HSE06": 26.3}, {"member": "zinc-blende AlSb", "r2SCAN": 16.9, "PBEsol": 14.3, "RPBE": 13.6, "HSE06": 18.0}, {"member": "zinc-blende SiC", "r2SCAN": 98.4, "PBEsol": 92.2, "RPBE": 86.1, "HSE06": 106.6}, {"member": "zinc-blende CuI", "note": "In r²SCAN the path becomes unstable at about 28.1% strain and 9.25 GPa, which is 62% of its highest stress, by a soft phonon at q = (0, 1, 0). Beyond that the crystal would leave this path. It may fail there, or turn into a less symmetric form that carries more, which wasn't followed. In r²SCAN there is no peak. The stress hadn't clearly fallen at a strain of 70.0%, where the path was ended. Its highest was 14.9 GPa. In RPBE there is no peak. The stress hadn't clearly fallen at a strain of 70.0%, where the path was ended. Its highest was 10.9 GPa.", "PBEsol": 16.0}, {"member": "zinc-blende ZnS", "note": "In r²SCAN the path becomes unstable at about 30.8% strain and 24.6 GPa, which is 76% of its highest stress, by a soft phonon at q = (0, 1, 0). Beyond that the crystal would leave this path. It may fail there, or turn into a less symmetric form that carries more, which wasn't followed.", "r2SCAN": 32.2, "PBEsol": 30.2, "RPBE": 25.0, "HSE06": 32.4}, {"member": "zinc-blende ZnSe", "note": "In r²SCAN the path becomes unstable at about 29.8% strain and 19.4 GPa, which is 79% of its highest stress, by a soft phonon at q = (0, 1, 0). Beyond that the crystal would leave this path. It may fail there, or turn into a less symmetric form that carries more, which wasn't followed.", "r2SCAN": 24.7, "PBEsol": 22.4, "RPBE": 18.8, "HSE06": 26.7}, {"member": "zinc-blende ZnTe", "note": "In r²SCAN the path becomes unstable at about 28.2% strain and 14.1 GPa, which is 83% of its highest stress, by a soft phonon at q = (0, 1, 0). Beyond that the crystal would leave this path. It may fail there, or turn into a less symmetric form that carries more, which wasn't followed.", "r2SCAN": 17.1, "PBEsol": 15.5, "RPBE": 12.9, "HSE06": 19.3}, {"member": "zinc-blende GaN", "note": "In r²SCAN the path becomes unstable at about 32.8% strain and 70.5 GPa, which is 93% of its highest stress, by a soft phonon at q = (0, 1, 0). Beyond that the crystal would leave this path. It may fail there, or turn into a less symmetric form that carries more, which wasn't followed.", "r2SCAN": 76.0, "PBEsol": 70.2, "RPBE": 59.9, "HSE06": 82.5}, {"member": "zinc-blende GaP", "note": "HSE06's estimate is rough, since on its coarser k-mesh the same estimate of r²SCAN's own stress is 6% off.", "r2SCAN": 28.3, "PBEsol": 25.1, "RPBE": 22.3, "HSE06": 28.5}, {"member": "zinc-blende GaAs", "note": "HSE06's estimate is rough, since on its coarser k-mesh the same estimate of r²SCAN's own stress is 9% off.", "r2SCAN": 21.0, "PBEsol": 18.1, "RPBE": 15.7, "HSE06": 23.0}, {"member": "zinc-blende GaSb", "note": "HSE06's estimate is rough, since on its coarser k-mesh the same estimate of r²SCAN's own stress is 12% off.", "r2SCAN": 13.6, "PBEsol": 11.7, "RPBE": 10.1, "HSE06": 14.6}, {"member": "zinc-blende CdS", "note": "In r²SCAN the path becomes unstable at about 22.6% strain and 11.2 GPa, which is 46% of its highest stress, by a long elastic wave that runs along about (0.7, -0.7, 0) in x, y and z and moves the atoms along (0.7, 0.7, 0). Beyond that the crystal would leave this path. It may fail there, or turn into a less symmetric form that carries more, which wasn't followed. HSE06's estimate is rough, since on its coarser k-mesh the same estimate of r²SCAN's own stress is 7% off.", "r2SCAN": 24.3, "PBEsol": 22.6, "RPBE": 18.9, "HSE06": 29.8}, {"member": "zinc-blende CdSe", "note": "In r²SCAN the path becomes unstable at about 26.0% strain and 11.3 GPa, which is 60% of its highest stress, by a long elastic wave that runs along about (0.7, -0.7, 0) in x, y and z and moves the atoms along (0.7, 0.7, 0). Beyond that the crystal would leave this path. It may fail there, or turn into a less symmetric form that carries more, which wasn't followed.", "r2SCAN": 18.9, "PBEsol": 16.9, "RPBE": 14.5, "HSE06": 22.7}, {"member": "zinc-blende CdTe", "note": "In r²SCAN the path becomes unstable at about 28.4% strain and 10.1 GPa, which is 75% of its highest stress, by a long elastic wave that runs along about (0.7, -0.7, 0) in x, y and z and moves the atoms along (0.7, 0.7, 0). Beyond that the crystal would leave this path. It may fail there, or turn into a less symmetric form that carries more, which wasn't followed. HSE06's estimate is rough, since on its coarser k-mesh the same estimate of r²SCAN's own stress is 6% off.", "r2SCAN": 13.4, "PBEsol": 12.0, "RPBE": 10.2, "HSE06": 14.4}, {"member": "zinc-blende InP", "r2SCAN": 20.6, "PBEsol": 18.1, "RPBE": 16.2, "HSE06": 22.1}, {"member": "zinc-blende InAs", "note": "HSE06's estimate is rough, since on its coarser k-mesh the same estimate of r²SCAN's own stress is 8% off.", "r2SCAN": 15.5, "PBEsol": 13.3, "RPBE": 11.7, "HSE06": 17.0}, {"member": "zinc-blende InSb", "r2SCAN": 10.5, "PBEsol": 9.01, "RPBE": 7.85, "HSE06": 10.9}], "agreement": {"margin": 0.2, "all methods": {"on_each_member's_sign": {"agree": 23, "disagree": 0}, "on_each_pair's_order": {"agree": 238, "disagree": 11, "too_close_to_tell": 4}}, "r2SCAN against PBEsol": {"on_each_member's_sign": {"agree": 23, "disagree": 0}, "on_each_pair's_order": {"agree": 243, "disagree": 3, "too_close_to_tell": 7}, "mean_difference": 2.8, "mean_absolute_difference_as_percent_of_the_mean_size": 7.1, "mean_absolute_difference_in_changes_between_members_as_percent_of_their_mean_size": 4.9}, "RPBE against PBEsol": {"on_each_member's_sign": {"agree": 23, "disagree": 0}, "on_each_pair's_order": {"agree": 244, "disagree": 3, "too_close_to_tell": 6}, "mean_difference": -3.85, "mean_absolute_difference_as_percent_of_the_mean_size": 9.8, "mean_absolute_difference_in_changes_between_members_as_percent_of_their_mean_size": 9.2}, "HSE06 against PBEsol": {"on_each_member's_sign": {"agree": 23, "disagree": 0}, "on_each_pair's_order": {"agree": 243, "disagree": 4, "too_close_to_tell": 6}, "mean_difference": 5.52, "mean_absolute_difference_as_percent_of_the_mean_size": 14.1, "mean_absolute_difference_in_changes_between_members_as_percent_of_their_mean_size": 10.5}}}, {"quantity": "the strain at the peak, in per cent", "methods_and_checks": ["The ideal strength is the first peak of the true stress against the engineering strain, along a path that keeps the cell's periodicity and the symmetry that the load leaves. It is an upper bound for a crystal with no defects, and real ones usually fail far below it. Each functional followed its own path in VASP 6.6.1 (a patched build), but any value of HSE06's is an estimate from a single point. On the cases calculated so far, the main method missed its check against published measurements, most of them taken from abstracts or at second hand: the limit in tension should be at least the strength of the best whiskers, nanowires and sheets, and was 2.4 times that at the median of 31 axes. But it was over 10% below in 5, mostly fcc metals along [1 1 0], whose measurements are themselves doubtful. Over all, the order was right in 84% of the pairs whose measurements differ by over 30%."], "members": [{"member": "zinc-blende BeSe", "note": "In r²SCAN the path becomes unstable at about 28.3% strain and 28.8 GPa, which is 78% of its highest stress, by a soft phonon at q = (0, 1, 0). Beyond that the crystal would leave this path. It may fail there, or turn into a less symmetric form that carries more, which wasn't followed.", "r2SCAN": 50.0, "PBEsol": 47.5, "RPBE": 50.0}, {"member": "zinc-blende BeTe", "note": "In r²SCAN the path becomes unstable at about 27.9% strain and 20.7 GPa, which is 81% of its highest stress, by a soft phonon at q = (0, 1, 0). Beyond that the crystal would leave this path. It may fail there, or turn into a less symmetric form that carries more, which wasn't followed.", "r2SCAN": 47.5, "PBEsol": 45.0, "RPBE": 45.0}, {"member": "zinc-blende BN", "note": "In r²SCAN the path becomes unstable at very roughly 25.2% strain and 155.7 GPa, which is 82% of its highest stress, by a long elastic wave that runs along about (1, 0, 0) in x, y and z and moves the atoms along (0, 1, 0). The tests place it only between 155.1 and 164.0 GPa. Beyond that the crystal would leave this path. It may fail there, or turn into a less symmetric form that carries more, which wasn't followed.", "r2SCAN": 45.0, "PBEsol": 45.0, "RPBE": 42.5}, {"member": "zinc-blende BP", "note": "In r²SCAN the path becomes unstable at about 29.5% strain and 70.4 GPa, which is 97% of its highest stress, by a long elastic wave that runs along about (1, 0, 0) in x, y and z and moves the atoms along (0, 0, 1). Beyond that the crystal would leave this path. It may fail there, or turn into a less symmetric form that carries more, which wasn't followed.", "r2SCAN": 35.0, "PBEsol": 35.0, "RPBE": 35.0}, {"member": "zinc-blende BAs", "r2SCAN": 32.5, "PBEsol": 32.5, "RPBE": 30.0}, {"member": "zinc-blende AlN", "note": "In r²SCAN the path becomes unstable at about 21.0% strain and 59.6 GPa, which is 61% of its highest stress, by a long elastic wave that runs along about (0.7, -0.7, 0) in x, y and z and moves the atoms along (0.7, 0.7, 0). Beyond that the crystal would leave this path. It may fail there, or turn into a less symmetric form that carries more, which wasn't followed.", "r2SCAN": 45.0, "PBEsol": 45.0, "RPBE": 45.0}, {"member": "zinc-blende AlP", "note": "In r²SCAN the path becomes unstable at about 30.9% strain and 33.2 GPa, which is 96% of its highest stress, by a soft phonon at q = (0, 1, 0). Beyond that the crystal would leave this path. It may fail there, or turn into a less symmetric form that carries more, which wasn't followed. HSE06's estimate is rough, since on its coarser k-mesh the same estimate of r²SCAN's own stress is 7% off.", "r2SCAN": 37.5, "PBEsol": 32.5, "RPBE": 35.0}, {"member": "zinc-blende AlAs", "r2SCAN": 35.0, "PBEsol": 30.0, "RPBE": 32.5}, {"member": "zinc-blende AlSb", "r2SCAN": 32.5, "PBEsol": 27.5, "RPBE": 30.0}, {"member": "zinc-blende SiC", "r2SCAN": 35.0, "PBEsol": 32.5, "RPBE": 32.5}, {"member": "zinc-blende CuI", "note": "In r²SCAN the path becomes unstable at about 28.1% strain and 9.25 GPa, which is 62% of its highest stress, by a soft phonon at q = (0, 1, 0). Beyond that the crystal would leave this path. It may fail there, or turn into a less symmetric form that carries more, which wasn't followed. In r²SCAN there is no peak. The stress hadn't clearly fallen at a strain of 70.0%, where the path was ended. Its highest was 14.9 GPa. In RPBE there is no peak. The stress hadn't clearly fallen at a strain of 70.0%, where the path was ended. Its highest was 10.9 GPa.", "PBEsol": 60.0}, {"member": "zinc-blende ZnS", "note": "In r²SCAN the path becomes unstable at about 30.8% strain and 24.6 GPa, which is 76% of its highest stress, by a soft phonon at q = (0, 1, 0). Beyond that the crystal would leave this path. It may fail there, or turn into a less symmetric form that carries more, which wasn't followed.", "r2SCAN": 50.0, "PBEsol": 47.5, "RPBE": 50.0}, {"member": "zinc-blende ZnSe", "note": "In r²SCAN the path becomes unstable at about 29.8% strain and 19.4 GPa, which is 79% of its highest stress, by a soft phonon at q = (0, 1, 0). Beyond that the crystal would leave this path. It may fail there, or turn into a less symmetric form that carries more, which wasn't followed.", "r2SCAN": 47.5, "PBEsol": 42.5, "RPBE": 47.5}, {"member": "zinc-blende ZnTe", "note": "In r²SCAN the path becomes unstable at about 28.2% strain and 14.1 GPa, which is 83% of its highest stress, by a soft phonon at q = (0, 1, 0). Beyond that the crystal would leave this path. It may fail there, or turn into a less symmetric form that carries more, which wasn't followed.", "r2SCAN": 42.5, "PBEsol": 37.5, "RPBE": 40.0}, {"member": "zinc-blende GaN", "note": "In r²SCAN the path becomes unstable at about 32.8% strain and 70.5 GPa, which is 93% of its highest stress, by a soft phonon at q = (0, 1, 0). Beyond that the crystal would leave this path. It may fail there, or turn into a less symmetric form that carries more, which wasn't followed.", "r2SCAN": 42.5, "PBEsol": 40.0, "RPBE": 40.0}, {"member": "zinc-blende GaP", "note": "HSE06's estimate is rough, since on its coarser k-mesh the same estimate of r²SCAN's own stress is 6% off.", "r2SCAN": 32.5, "PBEsol": 30.0, "RPBE": 32.5}, {"member": "zinc-blende GaAs", "note": "HSE06's estimate is rough, since on its coarser k-mesh the same estimate of r²SCAN's own stress is 9% off.", "r2SCAN": 32.5, "PBEsol": 28.8, "RPBE": 30.0}, {"member": "zinc-blende GaSb", "note": "HSE06's estimate is rough, since on its coarser k-mesh the same estimate of r²SCAN's own stress is 12% off.", "r2SCAN": 27.5, "PBEsol": 25.0, "RPBE": 27.5}, {"member": "zinc-blende CdS", "note": "In r²SCAN the path becomes unstable at about 22.6% strain and 11.2 GPa, which is 46% of its highest stress, by a long elastic wave that runs along about (0.7, -0.7, 0) in x, y and z and moves the atoms along (0.7, 0.7, 0). Beyond that the crystal would leave this path. It may fail there, or turn into a less symmetric form that carries more, which wasn't followed. HSE06's estimate is rough, since on its coarser k-mesh the same estimate of r²SCAN's own stress is 7% off.", "r2SCAN": 52.5, "PBEsol": 47.5, "RPBE": 52.5}, {"member": "zinc-blende CdSe", "note": "In r²SCAN the path becomes unstable at about 26.0% strain and 11.3 GPa, which is 60% of its highest stress, by a long elastic wave that runs along about (0.7, -0.7, 0) in x, y and z and moves the atoms along (0.7, 0.7, 0). Beyond that the crystal would leave this path. It may fail there, or turn into a less symmetric form that carries more, which wasn't followed.", "r2SCAN": 47.5, "PBEsol": 42.5, "RPBE": 47.5}, {"member": "zinc-blende CdTe", "note": "In r²SCAN the path becomes unstable at about 28.4% strain and 10.1 GPa, which is 75% of its highest stress, by a long elastic wave that runs along about (0.7, -0.7, 0) in x, y and z and moves the atoms along (0.7, 0.7, 0). Beyond that the crystal would leave this path. It may fail there, or turn into a less symmetric form that carries more, which wasn't followed. HSE06's estimate is rough, since on its coarser k-mesh the same estimate of r²SCAN's own stress is 6% off.", "r2SCAN": 42.5, "PBEsol": 37.5, "RPBE": 42.5}, {"member": "zinc-blende InP", "r2SCAN": 35.0, "PBEsol": 32.5, "RPBE": 35.0}, {"member": "zinc-blende InAs", "note": "HSE06's estimate is rough, since on its coarser k-mesh the same estimate of r²SCAN's own stress is 8% off.", "r2SCAN": 32.5, "PBEsol": 30.0, "RPBE": 32.5}, {"member": "zinc-blende InSb", "r2SCAN": 30.0, "PBEsol": 27.5, "RPBE": 30.0}], "agreement": {"margin": 2.0, "all methods": {"on_each_member's_sign": {"agree": 23, "disagree": 0}, "on_each_pair's_order": {"agree": 205, "disagree": 11, "too_close_to_tell": 37}}, "r2SCAN against PBEsol": {"on_each_member's_sign": {"agree": 23, "disagree": 0}, "on_each_pair's_order": {"agree": 209, "disagree": 6, "too_close_to_tell": 38}, "mean_difference": 2.99, "mean_absolute_difference_as_percent_of_the_mean_size": 8.2, "mean_absolute_difference_in_changes_between_members_as_percent_of_their_mean_size": 22.8}, "RPBE against PBEsol": {"on_each_member's_sign": {"agree": 23, "disagree": 0}, "on_each_pair's_order": {"agree": 210, "disagree": 10, "too_close_to_tell": 33}, "mean_difference": 1.9, "mean_absolute_difference_as_percent_of_the_mean_size": 6.4, "mean_absolute_difference_in_changes_between_members_as_percent_of_their_mean_size": 26.8}}}]}